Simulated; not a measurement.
{"material": "Fm-3m CsH(100) on Pnma CuSbS₂(001)", "family": "junctions of semiconductors and insulators", "design": {"substrate": "CuSbS2", "film": "CsH", "fit": 1}, "method": "One abrupt interface between two stoichiometric slabs in vacuum, at 0 K, with the film strained to the substrate. Indices are on the axes of each space group's standard setting. Each crystal was relaxed beforehand in r²SCAN+rVV10 in VASP. The learned potential PET-MAD ranked its faces and endings, and with D3 chose the arrangement, and but for magnetic metals and some other magnets set the film's thinning and inner displacements and each slab's far face, which DFT holds as they are. r²SCAN+rVV10 in our DFT code (PAW, 480 eV, dipole correction) relaxed up to 6 Å on each side of the interface, and the same atoms of each slab alone, for up to three pairs of endings. The values are those of the pair with the highest work of separation less the cost of its two cuts, which is the potential's less what the bare slabs gain in DFT. Band edges are those of the unstrained bulk crystals in HSE06, plus any spin–orbit shift from r²SCAN in VASP, lined up by the atoms' potentials in each slab's middle, and followed to the interface along any field there.", "check_against_measurements": {"summary": "The valence offsets were compared with published measurements on 103 pairs, whatever face was measured, and the conduction offsets on 40, many of them derived from measured gaps. They were 0.91 and 0.93 eV off (root mean square). Half of the valence offsets were within 0.38 eV, but 19 missed by over 1 eV, and the worst by 3.9 eV. Sorted afterwards, those with a face that is said to be made neutral by a partly filled plane, or with a warning of a field, did no better than predicting no change, and those with a gap of over 6 eV were about 1.2 eV off. The work and the dipole are unchecked. About a fifth of the library was added after this comparison: most of its magnets, ordered alloys and semimetals, every crystal of over 24 atoms, and those with Pr, Nd or a noble gas.", "properties": {"valence offset": {"bar": "missed, with a mean error in a change of 0.92 eV, against a bar of 0.35 and 1.76 for predicting no change", "least_change_taken_as_resolved": "0.95 eV"}, "conduction offset": {"bar": "missed, with a mean error in a change of 0.70 eV, against a bar of 0.35 and 1.42 for predicting no change", "least_change_taken_as_resolved": "0.95 eV"}}}, "known_limit": "Our DFT code often warns that a k-mesh, which is shifted off Γ, lacks the crystal's symmetry. For 107 bulk crystals with that warning, the HSE06 gaps were within 0.1 eV of VASP's. Its effect on the slabs is untested.", "warnings": ["Nothing tests how far the two crystals would react in time, or whether this interface could be grown. Other faces, endings or oxygen contents can give very different values."], "caution": "Some of these results are doubtful; see the notes after them.", "substrate": {"formula": "CuSbS2", "space_group": "Pnma", "lattice_lengths_A": [6.042, 3.769, 14.415], "face": "(001)", "cells_in_the_ending": 1, "outer_planes_before_relaxing": "CuS, S at 1.2 Å, Sb at 1.7 Å", "on_the_relaxed_bare_face": "each element's outermost atom lies at a depth of 0.0 Å for S, 0.6 Å for Cu and 1.6 Å for Sb", "hse06_gap_eV": 1.64, "r2scan_rvv10_gap_without_spin_orbit_coupling_eV": 1.0, "spin_orbit_coupling_included": true, "bare_ionisation_energy_eV": 5.86, "bare_electron_affinity_eV": 4.22}, "film": {"formula": "CsH", "space_group": "Fm-3m", "lattice_lengths_A": [6.315, 6.315, 6.315], "face": "(100)", "cells_in_the_ending": 1, "outer_planes_before_relaxing": "CsH, CsH at 3.2 Å", "on_the_relaxed_bare_face": "each element's outermost atom lies at a depth of 0.0 Å for Cs and 0.1 Å for H", "note": "The lattice lengths are the unstrained crystal's, and the bare levels the strained film's.", "hse06_gap_eV": 3.22, "r2scan_rvv10_gap_without_spin_orbit_coupling_eV": 2.56, "spin_orbit_coupling_included": true, "bare_ionisation_energy_eV": 3.46, "bare_electron_affinity_eV": 0.24}, "fit": "6 cells of CsH(100) on 5 of CuSbS₂(001), with [001] along [100], in 113.9 Å² and 232 atoms; the film is strained by −0.5% and −4.3% in the plane and +0.1% along its normal", "values": {"valence_offset_eV": 0.66, "conduction_offset_eV": 2.24, "work_of_separation_J_per_m2": 0.6, "shortest_distance_across_A": 1.58, "interface_dipole_eV": -1.74, "alignment": "staggered (type II), with the lower conduction edge in CuSbS₂ and the higher valence edge in CsH"}, "standard_errors": {}, "definitions": {"valence_offset_eV": "The film's valence edge less the substrate's.", "conduction_offset_eV": "The film's conduction edge less the substrate's.", "work_of_separation_J_per_m2": "The energy to part the interface into two relaxed slabs, with the film still strained.", "shortest_distance_across_A": "The shortest distance between an atom of the substrate and one of the film.", "interface_dipole_eV": "How far joining raises the film's levels against the substrate's, from where a common vacuum level puts them."}, "search": ["the learned potential PET-MAD, with D3's dispersion, relaxed 32 placings of 2 pairs of endings, and has a work of separation of 0.71 J/m² for this one", "CuSbS₂ ends, before relaxing and in one cell of its face, in CuS, S at 1.2 Å, Sb at 1.7 Å", "CsH ends, before relaxing and in one cell of its face, in CsH, CsH at 3.2 Å"], "other_endings": ["in the same DFT with CuSbS₂ ending in Sb, S at 0.5 Å, CuS at 1.6 Å, which ranks 0.15 J/m² behind: valence offset +0.09 eV, conduction offset +1.67 eV, dipole −1.55 eV and work of separation 0.44 J/m², with a bare ionisation energy of 5.10 eV for CuSbS₂ and H–Sb nearest across (its joined cell's furthest atom, of H, moved 2.31 Å; less sure, for a rearranged joined cell)"], "bonding": "shortest distance across 1.58 Å (H–Cu, the film's atom first); contacts within 1.17 times their covalent radii and 0.7 Å of both atoms' shortest: H–Cu 1.8 per nm² at 1.58 Å, Cs–S 10.5 per nm² at 3.38–4.03 Å, Cs–Cu 2.6 per nm² at 3.46–3.69 Å", "structure": {"cell_A": [[0.0, 6.042, 0.0], [-18.844, 0.0, 0.0], [0.0, 0.0, 60.48]], "symbols": "S Cu S Sb Sb S Cu S S Cu S Sb Sb S Cu S S Cu S Sb Sb S Cu S S Cu S Sb Sb S Cu S S Cu S Sb Sb S Cu S S Cu S Sb Sb S Cu S S Cu S Sb Sb S Cu S S Cu S Sb Sb S Cu S S Cu S Sb Sb S Cu S S Cu S Sb Sb S Cu S S Cu S Sb Sb S Cu S S Cu S Sb Sb S Cu S S Cu S Sb Sb S Cu S S Cu S Sb Sb S Cu S S Cu S Sb Sb S Cu S S Cu S Sb Sb S Cu S S Cu S Sb Sb S Cu S S Cu S Sb Sb S Cu S S Cu S Sb Sb S Cu S S Cu S Sb Sb S Cu S Cs H Cs H Cs H Cs H Cs H Cs H Cs H Cs H Cs H Cs H Cs H Cs H Cs H Cs H Cs H Cs H Cs H Cs H Cs H Cs H Cs H Cs H Cs H Cs H Cs H Cs H Cs H Cs H Cs H Cs H Cs H Cs H Cs H Cs H Cs H Cs H", "substrate_atoms": 160, "positions_from_the_learned_potential_A": [[-14.13, 2.34, 7.21], [-14.13, 4.45, 7.88], [-12.25, 5.47, 8.3], [-12.25, 1.81, 8.85], [-14.14, 4.44, 10.84], [-14.13, 0.79, 11.3], [-12.25, 1.51, 12.36], [-12.25, 3.78, 12.45], [-12.25, 0.76, 14.51], [-12.25, 4.53, 14.6], [-14.13, 3.77, 15.68], [-14.13, 1.37, 16.17], [-12.25, 4.67, 18.0], [-12.25, 2.27, 18.49], [-14.13, 1.52, 19.57], [-14.13, 5.28, 19.66], [-14.13, 2.26, 21.72], [-14.13, 4.54, 21.81], [-12.25, 5.29, 22.89], [-12.25, 1.65, 23.38], [-14.13, 4.39, 25.21], [-14.13, 0.75, 25.69], [-12.25, 1.51, 26.78], [-12.25, 3.78, 26.86], [-12.25, 0.76, 28.93], [-12.25, 4.53, 29.02], [-14.13, 3.78, 30.04], [-14.13, 1.38, 30.44], [-12.26, 4.79, 32.38], [-12.15, 2.41, 32.99], [-14.13, 1.41, 33.08], [-14.13, 5.38, 34.04], [-10.37, 2.34, 7.21], [-10.36, 4.45, 7.88], [-8.48, 5.47, 8.3], [-8.48, 1.81, 8.85], [-10.37, 4.44, 10.84], [-10.36, 0.79, 11.3], [-8.48, 1.51, 12.36], [-8.48, 3.78, 12.45], [-8.48, 0.76, 14.51], [-8.48, 4.53, 14.6], [-10.36, 3.77, 15.68], [-10.36, 1.37, 16.17], [-8.48, 4.67, 18.0], [-8.48, 2.27, 18.49], [-10.36, 1.52, 19.57], [-10.36, 5.28, 19.66], [-10.36, 2.26, 21.72], [-10.36, 4.54, 21.81], [-8.48, 5.29, 22.89], [-8.48, 1.65, 23.38], [-10.36, 4.39, 25.21], [-10.36, 0.75, 25.69], [-8.48, 1.51, 26.78], [-8.48, 3.78, 26.86], [-8.48, 0.76, 28.93], [-8.48, 4.53, 29.02], [-10.36, 3.81, 30.08], [-10.38, 1.44, 30.67], [-8.52, 4.76, 32.43], [-8.67, 2.4, 33.1], [-10.51, 1.72, 34.46], [-10.4, 5.47, 33.98], [-6.6, 2.34, 7.21], [-6.59, 4.45, 7.88], [-4.71, 5.47, 8.3], [-4.71, 1.81, 8.85], [-6.6, 4.44, 10.84], [-6.6, 0.79, 11.3], [-4.71, 1.51, 12.36], [-4.71, 3.78, 12.45], [-4.71, 0.76, 14.51], [-4.71, 4.53, 14.6], [-6.6, 3.77, 15.68], [-6.6, 1.37, 16.17], [-4.71, 4.67, 18.0], [-4.71, 2.27, 18.49], [-6.6, 1.52, 19.57], [-6.6, 5.28, 19.66], [-6.6, 2.26, 21.72], [-6.6, 4.54, 21.81], [-4.71, 5.29, 22.89], [-4.71, 1.65, 23.38], [-6.6, 4.39, 25.21], [-6.6, 0.75, 25.69], [-4.71, 1.51, 26.78], [-4.71, 3.78, 26.86], [-4.71, 0.76, 28.93], [-4.71, 4.53, 29.02], [-6.59, 3.79, 30.09], [-6.61, 1.4, 30.49], [-4.71, 4.71, 32.58], [-4.71, 2.49, 33.61], [-6.63, 1.46, 33.17], [-6.65, 5.41, 34.09], [-2.83, 2.34, 7.21], [-2.82, 4.45, 7.88], [-0.94, 5.47, 8.3], [-0.94, 1.81, 8.85], [-2.83, 4.44, 10.84], [-2.83, 0.79, 11.3], [-0.94, 1.51, 12.36], [-0.94, 3.78, 12.45], [-0.94, 0.76, 14.51], [-0.94, 4.53, 14.6], [-2.83, 3.77, 15.68], [-2.83, 1.37, 16.17], [-0.94, 4.67, 18.0], [-0.94, 2.27, 18.49], [-2.83, 1.52, 19.57], [-2.83, 5.28, 19.66], [-2.83, 2.26, 21.72], [-2.83, 4.54, 21.81], [-0.94, 5.29, 22.89], [-0.94, 1.65, 23.38], [-2.83, 4.39, 25.21], [-2.83, 0.75, 25.69], [-0.94, 1.51, 26.78], [-0.94, 3.78, 26.86], [-0.94, 0.76, 28.93], [-0.94, 4.53, 29.02], [-2.83, 3.79, 30.09], [-2.81, 1.4, 30.49], [-0.9, 4.76, 32.43], [-0.75, 2.4, 33.09], [-2.78, 1.47, 33.19], [-2.77, 5.42, 34.09], [-17.9, 2.34, 7.21], [-17.9, 4.45, 7.88], [-16.02, 5.47, 8.3], [-16.02, 1.81, 8.85], [-17.9, 4.44, 10.84], [-17.9, 0.79, 11.3], [-16.02, 1.51, 12.36], [-16.02, 3.78, 12.45], [-16.02, 0.76, 14.51], [-16.02, 4.53, 14.6], [-17.9, 3.77, 15.68], [-17.9, 1.37, 16.17], [-16.02, 4.67, 18.0], [-16.02, 2.27, 18.49], [-17.9, 1.52, 19.57], [-17.9, 5.28, 19.66], [-17.9, 2.26, 21.72], [-17.9, 4.54, 21.81], [-16.02, 5.29, 22.89], [-16.02, 1.65, 23.38], [-17.9, 4.39, 25.21], [-17.9, 0.75, 25.69], [-16.02, 1.51, 26.78], [-16.02, 3.78, 26.86], [-16.02, 0.76, 28.93], [-16.02, 4.53, 29.02], [-17.91, 3.81, 30.08], [-17.88, 1.44, 30.67], [-16.0, 4.8, 32.37], [-16.12, 2.41, 32.99], [-17.76, 1.73, 34.45], [-17.87, 5.47, 33.97], [-7.76, 5.19, 53.27], [-4.63, 5.18, 53.16], [-7.75, 2.18, 50.1], [-7.76, 5.19, 50.13], [-7.76, 5.19, 46.93], [-7.76, 2.17, 46.93], [-7.76, 2.17, 43.77], [-7.76, 5.19, 43.77], [-7.67, 5.23, 40.49], [-7.88, 2.21, 40.8], [-7.52, 2.3, 36.55], [-7.94, 5.28, 37.58], [-14.04, 5.19, 53.27], [-10.91, 5.18, 53.16], [-14.03, 2.18, 50.1], [-14.04, 5.19, 50.13], [-14.04, 5.19, 46.93], [-14.04, 2.17, 46.93], [-14.04, 2.17, 43.77], [-14.04, 5.19, 43.77], [-14.06, 5.22, 40.5], [-14.06, 2.2, 40.76], [-14.11, 2.32, 36.3], [-14.14, 5.25, 37.57], [-10.9, 2.17, 53.27], [-7.77, 2.16, 53.16], [-10.89, 5.2, 50.1], [-10.9, 2.17, 50.13], [-10.9, 2.17, 46.93], [-10.9, 5.19, 46.93], [-10.9, 5.19, 43.77], [-10.9, 2.17, 43.77], [-10.88, 2.14, 40.57], [-10.93, 5.15, 40.53], [-10.94, 5.03, 37.21], [-10.68, 2.01, 35.99], [-1.48, 5.19, 53.27], [-17.19, 5.18, 53.16], [-1.46, 2.18, 50.1], [-1.48, 5.19, 50.13], [-1.48, 5.19, 46.93], [-1.48, 2.17, 46.93], [-1.48, 2.17, 43.77], [-1.48, 5.19, 43.77], [-1.6, 5.23, 40.49], [-1.4, 2.22, 40.79], [-1.87, 2.3, 36.56], [-1.5, 5.28, 37.59], [-17.18, 2.17, 53.27], [-14.05, 2.16, 53.16], [-17.17, 5.2, 50.1], [-17.18, 2.17, 50.13], [-17.18, 2.17, 46.93], [-17.18, 5.19, 46.93], [-17.18, 5.19, 43.77], [-17.18, 2.17, 43.77], [-17.22, 2.16, 40.56], [-17.22, 5.17, 40.54], [-17.31, 5.04, 37.2], [-17.56, 2.0, 35.98], [-4.62, 2.17, 53.27], [-1.49, 2.16, 53.16], [-4.61, 5.2, 50.1], [-4.62, 2.17, 50.13], [-4.62, 2.17, 46.93], [-4.62, 5.19, 46.93], [-4.62, 5.19, 43.77], [-4.62, 2.17, 43.77], [-4.63, 2.2, 40.57], [-4.64, 5.22, 40.66], [-4.7, 5.27, 37.14], [-4.71, 2.25, 37.68]], "relaxed_positions_A": [[-14.13, 2.34, 7.21], [-14.13, 4.45, 7.88], [-12.25, 5.47, 8.3], [-12.25, 1.81, 8.85], [-14.14, 4.44, 10.84], [-14.13, 0.79, 11.3], [-12.25, 1.51, 12.36], [-12.25, 3.78, 12.45], [-12.25, 0.76, 14.51], [-12.25, 4.53, 14.6], [-14.13, 3.77, 15.68], [-14.13, 1.37, 16.17], [-12.25, 4.67, 18.0], [-12.25, 2.27, 18.49], [-14.13, 1.52, 19.57], [-14.13, 5.28, 19.66], [-14.13, 2.26, 21.72], [-14.13, 4.54, 21.81], [-12.25, 5.29, 22.89], [-12.25, 1.65, 23.38], [-14.13, 4.39, 25.21], [-14.13, 0.75, 25.69], [-12.25, 1.51, 26.78], [-12.25, 3.78, 26.86], [-12.25, 0.76, 28.93], [-12.25, 4.53, 29.02], [-14.13, 3.78, 30.05], [-14.13, 1.38, 30.44], [-12.25, 4.75, 32.41], [-12.13, 2.35, 32.98], [-14.13, 1.38, 33.11], [-14.13, 5.34, 34.05], [-10.37, 2.34, 7.21], [-10.36, 4.45, 7.88], [-8.48, 5.47, 8.3], [-8.48, 1.81, 8.85], [-10.37, 4.44, 10.84], [-10.36, 0.79, 11.3], [-8.48, 1.51, 12.36], [-8.48, 3.78, 12.45], [-8.48, 0.76, 14.51], [-8.48, 4.53, 14.6], [-10.36, 3.77, 15.68], [-10.36, 1.37, 16.17], [-8.48, 4.67, 18.0], [-8.48, 2.27, 18.49], [-10.36, 1.52, 19.57], [-10.36, 5.28, 19.66], [-10.36, 2.26, 21.72], [-10.36, 4.54, 21.81], [-8.48, 5.29, 22.89], [-8.48, 1.65, 23.38], [-10.36, 4.39, 25.21], [-10.36, 0.75, 25.69], [-8.48, 1.51, 26.78], [-8.48, 3.78, 26.86], [-8.48, 0.76, 28.93], [-8.48, 4.53, 29.02], [-10.36, 3.82, 30.1], [-10.39, 1.46, 30.72], [-8.51, 4.73, 32.49], [-8.69, 2.35, 33.1], [-10.54, 1.62, 34.51], [-10.4, 5.41, 34.04], [-6.6, 2.34, 7.21], [-6.59, 4.45, 7.88], [-4.71, 5.47, 8.3], [-4.71, 1.81, 8.85], [-6.6, 4.44, 10.84], [-6.6, 0.79, 11.3], [-4.71, 1.51, 12.36], [-4.71, 3.78, 12.45], [-4.71, 0.76, 14.51], [-4.71, 4.53, 14.6], [-6.6, 3.77, 15.68], [-6.6, 1.37, 16.17], [-4.71, 4.67, 18.0], [-4.71, 2.27, 18.49], [-6.6, 1.52, 19.57], [-6.6, 5.28, 19.66], [-6.6, 2.26, 21.72], [-6.6, 4.54, 21.81], [-4.71, 5.29, 22.89], [-4.71, 1.65, 23.38], [-6.6, 4.39, 25.21], [-6.6, 0.75, 25.69], [-4.71, 1.51, 26.78], [-4.71, 3.78, 26.86], [-4.71, 0.76, 28.93], [-4.71, 4.53, 29.02], [-6.59, 3.79, 30.1], [-6.62, 1.4, 30.5], [-4.71, 4.69, 32.61], [-4.71, 2.45, 33.58], [-6.65, 1.43, 33.22], [-6.64, 5.38, 34.13], [-2.83, 2.34, 7.21], [-2.82, 4.45, 7.88], [-0.94, 5.47, 8.3], [-0.94, 1.81, 8.85], [-2.83, 4.44, 10.84], [-2.83, 0.79, 11.3], [-0.94, 1.51, 12.36], [-0.94, 3.78, 12.45], [-0.94, 0.76, 14.51], [-0.94, 4.53, 14.6], [-2.83, 3.77, 15.68], [-2.83, 1.37, 16.17], [-0.94, 4.67, 18.0], [-0.94, 2.27, 18.49], [-2.83, 1.52, 19.57], [-2.83, 5.28, 19.66], [-2.83, 2.26, 21.72], [-2.83, 4.54, 21.81], [-0.94, 5.29, 22.89], [-0.94, 1.65, 23.38], [-2.83, 4.39, 25.21], [-2.83, 0.75, 25.69], [-0.94, 1.51, 26.78], [-0.94, 3.78, 26.86], [-0.94, 0.76, 28.93], [-0.94, 4.53, 29.02], [-2.83, 3.79, 30.1], [-2.8, 1.4, 30.5], [-0.91, 4.73, 32.49], [-0.73, 2.35, 33.1], [-2.76, 1.43, 33.23], [-2.78, 5.38, 34.13], [-17.9, 2.34, 7.21], [-17.9, 4.45, 7.88], [-16.02, 5.47, 8.3], [-16.02, 1.81, 8.85], [-17.9, 4.44, 10.84], [-17.9, 0.79, 11.3], [-16.02, 1.51, 12.36], [-16.02, 3.78, 12.45], [-16.02, 0.76, 14.51], [-16.02, 4.53, 14.6], [-17.9, 3.77, 15.68], [-17.9, 1.37, 16.17], [-16.02, 4.67, 18.0], [-16.02, 2.27, 18.49], [-17.9, 1.52, 19.57], [-17.9, 5.28, 19.66], [-17.9, 2.26, 21.72], [-17.9, 4.54, 21.81], [-16.02, 5.29, 22.89], [-16.02, 1.65, 23.38], [-17.9, 4.39, 25.21], [-17.9, 0.75, 25.69], [-16.02, 1.51, 26.78], [-16.02, 3.78, 26.86], [-16.02, 0.76, 28.93], [-16.02, 4.53, 29.02], [-17.91, 3.82, 30.1], [-17.88, 1.46, 30.72], [-16.02, 4.75, 32.41], [-16.13, 2.35, 32.97], [-17.72, 1.62, 34.51], [-17.87, 5.41, 34.04], [-7.79, 5.2, 53.15], [-4.66, 5.19, 53.04], [-7.77, 2.19, 49.98], [-7.79, 5.21, 50.01], [-7.78, 5.2, 46.81], [-7.78, 2.18, 46.81], [-7.78, 2.18, 43.65], [-7.78, 5.2, 43.65], [-7.72, 5.24, 40.47], [-7.88, 2.22, 40.48], [-7.54, 2.29, 36.69], [-7.92, 5.29, 37.48], [-14.07, 5.2, 53.15], [-10.94, 5.19, 53.04], [-14.06, 2.19, 49.98], [-14.07, 5.21, 50.01], [-14.07, 5.2, 46.81], [-14.07, 2.18, 46.81], [-14.07, 2.18, 43.65], [-14.07, 5.2, 43.65], [-14.08, 5.22, 40.48], [-14.06, 2.21, 40.36], [-14.12, 2.25, 36.46], [-14.13, 5.26, 37.47], [-10.93, 2.18, 53.15], [-7.8, 2.17, 53.04], [-10.91, 5.21, 49.98], [-10.93, 2.18, 50.01], [-10.93, 2.18, 46.81], [-10.93, 5.2, 46.81], [-10.93, 5.2, 43.65], [-10.93, 2.18, 43.65], [-10.91, 2.14, 40.61], [-10.94, 5.16, 40.47], [-10.94, 5.02, 37.36], [-10.72, 1.98, 36.03], [-1.51, 5.2, 53.15], [-17.22, 5.19, 53.04], [-1.49, 2.19, 49.98], [-1.51, 5.21, 50.01], [-1.5, 5.2, 46.81], [-1.5, 2.18, 46.81], [-1.5, 2.18, 43.65], [-1.5, 5.2, 43.65], [-1.59, 5.24, 40.47], [-1.4, 2.23, 40.46], [-1.85, 2.28, 36.7], [-1.49, 5.29, 37.47], [-17.21, 2.18, 53.15], [-14.08, 2.17, 53.04], [-17.2, 5.21, 49.98], [-17.21, 2.18, 50.01], [-17.21, 2.18, 46.81], [-17.21, 5.2, 46.81], [-17.21, 5.2, 43.65], [-17.21, 2.18, 43.65], [-17.21, 2.15, 40.6], [-17.21, 5.17, 40.47], [-17.31, 5.02, 37.35], [-17.53, 1.98, 36.03], [-4.65, 2.18, 53.15], [-1.52, 2.17, 53.04], [-4.63, 5.21, 49.98], [-4.65, 2.18, 50.01], [-4.64, 2.18, 46.81], [-4.64, 5.2, 46.81], [-4.64, 5.2, 43.65], [-4.64, 2.18, 43.65], [-4.65, 2.21, 40.5], [-4.65, 5.23, 40.51], [-4.7, 5.24, 37.29], [-4.7, 2.22, 37.54]], "largest_force_eV_per_A": 0.032}, "notes_on_the_results": {"warnings": ["The joined cell has rearranged, moving an atom of H in CsH by 1.3 Å, and another search could end elsewhere."]}, "run_times": ["structure search with the learned potential PET-MAD and D3 (232 atoms): 298 s on 16 vCPUs (AMD EPYC).", "r²SCAN+rVV10 potentials and edges of a bulk crystal in our DFT code, 2 runs (2 to 16 atoms): 3 to 7 s each on 16 vCPUs (AMD EPYC).", "HSE06 band edges of a bulk crystal in our DFT code, 2 runs (2 to 16 atoms): 4 to 11 s each on 16 vCPUs (AMD EPYC).", "r²SCAN+rVV10 relaxation of a slab in our DFT code, 5 runs (72 to 232 atoms): 30 to 2,333 s each on 16 vCPUs (Intel Xeon).", "r²SCAN+rVV10 single point of a slab in our DFT code, 5 runs (72 to 232 atoms): 26 to 620 s each on 16 vCPUs (Intel Xeon)."]}